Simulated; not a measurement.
{"series": "O replaced by 2 Cl (6 for each (1×1) cell), on bare (111) faces of the class: oxide", "what_changes": "the material, and with it the slab's cell and thickness", "about": "These values are gathered from the members' own records, and the series may have further members that aren't given here. A pair of members is compared in the methods that have both. The methods disagree on it if two put it in opposite orders, each by more than any stated margin, and it's otherwise too close to tell if one is within that margin. Signs are counted likewise. A percentage is null where the mean size is within the margin. Agreement between methods doesn't show that they're right.", "quantities": [{"quantity": "the mean energy of O(surface) + 2 HCl(g) → 2 Cl(surface) + H₂O(g), in eV", "methods_and_checks": ["r²SCAN+rVV10, on the lowest structures that a search on learned potentials and DFT's relaxations found. A mean or a change counts from the starting surface. RPBE, rev-vdW-DF2 and HSE06 are single points on the r²SCAN+rVV10 structures and lattice, and of those only rev-vdW-DF2 has dispersion. The cell keeps the untreated lattice, so a modified layer can be strained. Energies have no zero-point, thermal or spin–orbit terms, and none is a barrier. These values haven't been checked against measurements."], "members": [{"member": "bare bixbyite In₂O₃(111), at 3.4 per nm²", "note": "Back bonds broken in the cell, besides those of the atoms that were exchanged: 2. Added atoms that lie beneath a neighbour: 0. New bonds among the surface's own atoms: 2 In–O.", "r²SCAN+rVV10": -2.39, "RPBE": -1.36, "rev-vdW-DF2": -2.06, "HSE06": -2.01}, {"member": "bare bixbyite Y₂O₃(111), at 3.1 per nm²", "note": "Back bonds broken in the cell, besides those of the atoms that were exchanged: 2. Added atoms that lie beneath a neighbour: 0. New bonds among the surface's own atoms: 4 Y–O.", "r²SCAN+rVV10": -3.29, "RPBE": -2.28, "rev-vdW-DF2": -2.93, "HSE06": -2.93}], "agreement": {"margin": 0.03, "all methods": {"on_each_member's_sign": {"agree": 2, "disagree": 0}, "on_each_pair's_order": {"agree": 1, "disagree": 0}}, "RPBE against r²SCAN+rVV10": {"on_each_member's_sign": {"agree": 2, "disagree": 0}, "on_each_pair's_order": {"agree": 1, "disagree": 0}, "mean_difference": 1.02, "mean_absolute_difference_as_percent_of_the_mean_size": 35.9, "mean_absolute_difference_in_changes_between_members_as_percent_of_their_mean_size": 2.2}, "rev-vdW-DF2 against r²SCAN+rVV10": {"on_each_member's_sign": {"agree": 2, "disagree": 0}, "on_each_pair's_order": {"agree": 1, "disagree": 0}, "mean_difference": 0.345, "mean_absolute_difference_as_percent_of_the_mean_size": 12.1, "mean_absolute_difference_in_changes_between_members_as_percent_of_their_mean_size": 3.3}, "HSE06 against r²SCAN+rVV10": {"on_each_member's_sign": {"agree": 2, "disagree": 0}, "on_each_pair's_order": {"agree": 1, "disagree": 0}, "mean_difference": 0.37, "mean_absolute_difference_as_percent_of_the_mean_size": 13.0, "mean_absolute_difference_in_changes_between_members_as_percent_of_their_mean_size": 2.2}}}, {"quantity": "the rise of the vacuum level over the slab's inside, in eV", "methods_and_checks": ["r²SCAN+rVV10, on the lowest structures that a search on learned potentials and DFT's relaxations found. A mean or a change counts from the starting surface. RPBE, rev-vdW-DF2 and HSE06 are single points on the r²SCAN+rVV10 structures and lattice, and of those only rev-vdW-DF2 has dispersion. The cell keeps the untreated lattice, so a modified layer can be strained. Energies have no zero-point, thermal or spin–orbit terms, and none is a barrier. These values haven't been checked against measurements. A rebuilt layer's shift of levels depends on the structure that its search ended in, which all the methods share. In 76 such layers a second search moved it by a mean 22% (0.24 eV) in r²SCAN+rVV10, and by up to 2 eV, with a change of sign. It moved 78 plain overlayers' shifts by a mean 4%, and seven of those by 0.05 to 0.5 eV."], "members": [{"member": "bare bixbyite In₂O₃(111), at 3.4 per nm²", "r²SCAN+rVV10": 0.73, "RPBE": 0.76, "rev-vdW-DF2": 0.65, "HSE06": 0.8}, {"member": "bare bixbyite Y₂O₃(111), at 3.1 per nm²", "r²SCAN+rVV10": 1.53, "RPBE": 1.52, "rev-vdW-DF2": 1.41, "HSE06": 1.56}], "agreement": {"margin": 0.03, "all methods": {"on_each_member's_sign": {"agree": 2, "disagree": 0}, "on_each_pair's_order": {"agree": 1, "disagree": 0}}, "RPBE against r²SCAN+rVV10": {"on_each_member's_sign": {"agree": 2, "disagree": 0}, "on_each_pair's_order": {"agree": 1, "disagree": 0}, "mean_difference": 0.01, "mean_absolute_difference_as_percent_of_the_mean_size": 1.8, "mean_absolute_difference_in_changes_between_members_as_percent_of_their_mean_size": 5.0}, "rev-vdW-DF2 against r²SCAN+rVV10": {"on_each_member's_sign": {"agree": 2, "disagree": 0}, "on_each_pair's_order": {"agree": 1, "disagree": 0}, "mean_difference": -0.1, "mean_absolute_difference_as_percent_of_the_mean_size": 8.8, "mean_absolute_difference_in_changes_between_members_as_percent_of_their_mean_size": 5.0}, "HSE06 against r²SCAN+rVV10": {"on_each_member's_sign": {"agree": 2, "disagree": 0}, "on_each_pair's_order": {"agree": 1, "disagree": 0}, "mean_difference": 0.05, "mean_absolute_difference_as_percent_of_the_mean_size": 4.4, "mean_absolute_difference_in_changes_between_members_as_percent_of_their_mean_size": 5.0}}}]}